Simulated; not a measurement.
{"formula": "Fr2ScInF6", "space_group": "Fm-3m", "property": "electric field gradients and quadrupole couplings", "method": {"name": "r²SCAN", "program": "dft", "known_error": "In our tests on 74 crystals, 83 quadrupole couplings of various elements lay typically 10% from the measured ones, and within 25% four times in five, though small ones can be far off."}, "notes": ["The gradients are for atoms at rest. Vzz is the tensor's principal value of largest size.", "Spin–orbit coupling is left out, which can move the gradients at and beside In. In our tests it moved some heavy elements' by next to nothing, and Bi's in Bi₂Se₃ by over half.", "The remaining notes are on the crystal's structure and ground state.", "Nearly all the compounds of Fr from which the hull is built are copies of like elements' compounds, so a missing competing phase is likelier than usual.", "The gap of a halide in r²SCAN is typically 25 to 35% too narrow, by our tests."], "structure": {"cell": {"a": 9.396}, "sites": [["Fr", "8c", 0.25, 0.25, 0.25], ["Sc", "4a", 0, 0, 0], ["In", "4b", 0.5, 0.5, 0.5], ["F", "24e", 0.2155, 0, 0]], "relaxed_in": "r²SCAN", "starting_structure": "a guess, made by putting other elements into another crystal's structure, with its cell estimated from like compounds, by learned potentials and a fit to DFT's volumes"}, "values": {"sites": {"Fr": {"Vzz_1e21_V_per_m2": 0.0}, "Sc": {"Vzz_1e21_V_per_m2": 0.0}, "In": {"Vzz_1e21_V_per_m2": 0.0}, "F": {"Vzz_1e21_V_per_m2": 2.8, "asymmetry": 0.0, "Vzz_axis": "along ⟨100⟩ (towards a neighbouring Sc)"}}}, "ground_state": {"method": "r²SCAN", "program": "dft", "energy_above_hull_meV_per_atom": 26, "magnetic_order": "none"}, "notes_on_the_results": {"notes": ["Among the atoms of F, Vzz lies along 3 different directions.", "By Löwdin's projections, F's p orbital along the axis of Vzz holds 1.84 electrons, and the two across it 1.92 each on average. These counts move charge from anions to cations, so they compare only between sites with like neighbours, and to about 0.03 electron. In our tests an imbalance of under 0.2 electron followed the gradient poorly."]}, "run_times": {"this_property": ["r²SCAN single point with electric field gradients (10 atoms, 6×6×6 k-mesh): 21 s on 4 vCPUs (Intel Xeon).", "r²SCAN single point (10 atoms, 6×6×6 k-mesh): 15 s on 4 vCPUs (Intel Xeon).", "Together these used 2.4 vCPU-minutes."]}}